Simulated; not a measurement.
{"subject": "Diffusion of C along the coincidence interface of Cu(111) with Si-terminated 3C-SiC(111)", "series": ["Solutes and the host's own atoms diffusing along the coincidence interface of Cu(111) with Si-terminated 3C-SiC(111), in which the moving element changes", "Diffusion of C along interfaces of Cu (fcc), in which the liner or cap changes"], "method": "Plane-wave PAW r²SCAN, at a cutoff of 450 eV, with no spin–orbit coupling, zero-point energy, tunnelling or entropy. The periodic cell has 163 sites and one defect, 9.1 Å from its images. Its size is fixed, as are the atoms at its second interface, 14.4 Å away through the Cu and 10.3 Å on the other side. The perfect crystal's cell has 108 sites, and meshes that are about as dense. A learned potential proposed the defect's forms and the hops between them, some of several atoms at once, from 4.5 Å into the Cu, where heights are negative, to 1.0 Å beyond the interface. The guest wasn't tried on the sites of the SiC or inside that, where it may lie lower. An optimiser of ours then relaxed on r²SCAN's forces the forms that might be lowest, and the forms and saddles of the lowest routes, aiming at 0.03 eV/Å, on 6 k-points and with a Gaussian smearing of 0.25 eV. Those runs had no spin. Hops in which atoms pass from site to site in a ring round the cell were left out. Each relaxed hop was traced from end to end, in steps that move no atom by more than about 1 Å, so a short one may have no points but its ends and its top. No frequencies were calculated. Each energy is a single point on 34 k-points, with a search for lower electronic states, extrapolated from a smearing of 0.15 eV. There the program solves a few k-points and interpolates to the rest, and the search's trials take a coarser mesh. The other methods are such single points on r²SCAN's deciding structures, on 34 k-points, scaled to their own volume of Cu: PBEsol (390 eV, lengths × 0.9964) and RPBE (390 eV, lengths × 1.0269). Lengths, charges and moments are r²SCAN's. A route is a chain of hops that carries C on without end, at least partly along the named direction, and its migration barrier is its highest point over that defect's lowest form. Each activation energy counts from the lowest state in its own cell, so where the interface binds the mover it can have a higher one than the crystal and still carry more. An activation energy adds the cost of forming that defect from the lowest state of C in the same cell, with the host's atoms taken from or given to the perfect crystal. C was made to travel only as an interstitial.", "known_errors": "In random cases without a gap, a second search, twice as hard and on another potential, changed the easiest direction's value by 0.03 eV on average (2% of the mean value), and by over 0.1 eV in 4 of 32, and the other direction's by 0.02 eV on average (1% of the mean value), and by over 0.1 eV in 3 of 32. In tests, mostly of metals' grain boundaries, a new search in a cell of about twice the area changed the easiest direction's value by 0.15 eV on average (8% of the mean value), and by over 0.1 eV in 7 of 12, and the other direction's by 0.13 eV on average (6% of the mean value), and by over 0.1 eV in 3 of 11. One ordered boundary or interface at 0 K isn't a real one, which is more disordered and has many routes.", "lab_check": "This sort missed its lab check, of activation energies along wires' interfaces. Differences between liners or caps were off by 0.39 eV, or 128% of their measured size. Real liners and caps are often amorphous, and ours are crystals.", "clean_interface": {"method": "r²SCAN", "surface_cells_of_wire_and_partner": [13, 9], "angle_between_their_shortest_lattice_vectors_deg": 13.9, "wire_strain_percent": 0, "partner_principal_strains_percent": [-1.4, -1.4], "wire_thickness_A": 14.4, "partner_thickness_A": 10.3, "wire_atoms_in_a_full_layer": 13, "wire_atoms_added_at_the_interface": 0, "wires_outer_layers": [{"atoms": 13, "spacing_from_the_partners_first_layer_A": 2.2}], "pairs_across_the_interface": {"Cu-C": {"shortest_A": 2.81}, "Cu-Si": {"shortest_A": 2.33, "within_2.92_A": {"pairs_per_nm2": 26.4, "mean_A": 2.55}}}, "work_of_separation_J_m2": 3.3, "work_of_parting_one_layer_within_the_wire_J_m2": 2.95, "found_by": "learned potentials' searches over translations and the number of the wire's atoms, with the lowest forms relaxed in r²SCAN. The orientation and termination were chosen, and the interface was kept sharp."}, "doubts": ["Some of these results are doubtful; see the notes after them."], "in_the_perfect_crystal": [{"defect": "C on a site", "searched": {"PET-MAD": {"starts": 5, "forms": 1}, "r²SCAN": {"forms": 1}}, "forms": [{"form": "A", "C": {"neighbours_A": {"Cu": [1.89, 1.89, 1.89, 1.89, 2.04]}, "next_atom_beyond_those_A": 2.96, "Voronoi_volume_A3": 9.7, "from_the_nearest_Cu_site_A": 1.55, "Bader_charge_e": -0.89}, "over_the_lowest_form_eV": {"r²SCAN": 0.0}}], "lowest_form_over_the_lowest_state_of_C_here_eV": {"r²SCAN": 1.0, "PBEsol": 1.09, "RPBE": 0.93}}, {"defect": "C as an interstitial", "searched": {"PET-MAD": {"starts": 19, "forms": 1, "paths": 3}, "r²SCAN": {"forms": 1, "paths": 1}}, "forms": [{"form": "A", "C": {"neighbours_A": {"Cu": [1.9, 1.91, 1.91, 1.91, 1.91, 1.91]}, "next_atom_beyond_those_A": 3.13, "Voronoi_volume_A3": 6.9, "Bader_charge_e": -1.01}, "over_the_lowest_form_eV": {"r²SCAN": 0.0}}], "lowest_form_over_the_lowest_state_of_C_here_eV": {"r²SCAN": 0.0, "PBEsol": 0.0, "RPBE": 0.0}, "main_hops": [{"hop": 1, "between_forms": ["A", "A"], "atoms_that_move_A": [["C", 2.53]], "C_at_the_top": {"neighbours_A": {"Cu": [1.78, 1.78, 2.07, 2.07, 2.08, 2.08]}, "next_atom_beyond_those_A": 2.88, "Voronoi_volume_A3": 7.6, "Bader_charge_e": -0.94}, "top_over_its_two_ends_eV": {"r²SCAN": [1.16, 1.16]}, "top_over_the_lowest_form_eV": {"r²SCAN": 1.16}}], "lowest_route_in_any_direction": {"hops_in_a_repeat": 1, "repeat_A": 2.53, "highest_hop": 1, "migration_barrier_eV": {"r²SCAN": 1.16, "PBEsol": 1.2, "RPBE": 1.06}}}], "at_the_interface": [{"defect": "C on a site", "searched": {"PET-MAD": {"starts": 26, "forms": 13}, "r²SCAN": {"forms": 5}}, "forms": [{"form": "A", "C": {"height_A": -0.85, "neighbours_A": {"Si": [1.9], "Cu": [1.95, 2.06, 2.08, 2.22]}, "next_atom_beyond_those_A": 2.87, "Voronoi_volume_A3": 10.6, "from_the_nearest_Cu_site_A": 1.0, "Bader_charge_e": -1.46}, "over_the_lowest_form_eV": {"r²SCAN": 0.0}}, {"form": "B", "C": {"height_A": -0.86, "neighbours_A": {"Si": [1.9], "Cu": [1.98, 2.09, 2.1, 2.16]}, "next_atom_beyond_those_A": 2.85, "Voronoi_volume_A3": 10.6, "from_the_nearest_Cu_site_A": 1.02, "Bader_charge_e": -1.46}, "over_the_lowest_form_eV": {"r²SCAN": 0.04}}, {"form": "C", "C": {"height_A": -0.86, "neighbours_A": {"Si": [1.92], "Cu": [2.03, 2.12, 2.15, 2.22]}, "next_atom_beyond_those_A": 2.84, "Voronoi_volume_A3": 10.8, "from_the_nearest_Cu_site_A": 0.61, "Bader_charge_e": -1.44}, "over_the_lowest_form_eV": {"r²SCAN": 0.08}}], "lowest_form_over_the_lowest_state_of_C_here_eV": {"r²SCAN": 0.37, "PBEsol": 0.35, "RPBE": 0.51}}, {"defect": "C as an interstitial", "searched": {"PET-MAD": {"starts": 149, "forms": 28, "paths": 299}, "r²SCAN": {"forms": 5, "paths": 3, "further_tops_looked_at": 3}}, "forms": [{"form": "A", "C": {"height_A": -0.71, "neighbours_A": {"Si": [1.85], "Cu": [1.87, 1.87, 1.87, 2.26]}, "next_atom_beyond_those_A": 2.91, "Voronoi_volume_A3": 8.8, "Bader_charge_e": -1.45}, "over_the_lowest_form_eV": {"r²SCAN": 0.0}}, {"form": "B", "C": {"height_A": -0.64, "neighbours_A": {"Cu": [1.82, 1.87, 2.01], "Si": [1.84]}, "next_atom_beyond_those_A": 2.31, "Voronoi_volume_A3": 8.8, "Bader_charge_e": -1.45}, "over_the_lowest_form_eV": {"r²SCAN": 0.21}}, {"form": "C", "C": {"height_A": -0.48, "neighbours_A": {"Cu": [1.8, 1.87, 2.12, 2.19], "Si": [1.84]}, "next_atom_beyond_those_A": 2.71, "Voronoi_volume_A3": 8.9, "Bader_charge_e": -1.4}, "atoms_between_sites": ["C", "Cu"], "over_the_lowest_form_eV": {"r²SCAN": 0.51}}], "lowest_form_over_the_lowest_state_of_C_here_eV": {"r²SCAN": 0.0, "PBEsol": 0.0, "RPBE": 0.0}, "main_hops": [{"hop": 1, "between_forms": ["C", "C"], "atoms_that_move_A": [["C", 1.39], ["Cu", 1.03]], "C_at_the_top": {"height_A": -0.53, "neighbours_A": {"Cu": [1.8, 1.9, 1.95], "Si": [1.83]}, "next_atom_beyond_those_A": 2.61, "Voronoi_volume_A3": 9.2, "Bader_charge_e": -1.38}, "top_over_its_two_ends_eV": {"r²SCAN": [0.02, 0.02]}, "top_over_the_lowest_form_eV": {"r²SCAN": 0.54}}, {"hop": 2, "between_forms": ["C", "B"], "atoms_that_move_A": [["C", 2.47]], "C_at_the_top": {"height_A": -0.31, "neighbours_A": {"Cu": [1.83, 1.89, 1.96], "Si": [1.88]}, "next_atom_beyond_those_A": 2.34, "Voronoi_volume_A3": 8.9, "Bader_charge_e": -1.41}, "top_over_its_two_ends_eV": {"r²SCAN": [0.35, 0.66]}, "top_over_the_lowest_form_eV": {"r²SCAN": 0.86}}, {"hop": 3, "between_forms": ["A", "B"], "atoms_that_move_A": [["C", 3.12]], "C_at_the_top": {"height_A": -0.3, "neighbours_A": {"Cu": [1.84, 1.86, 1.96], "Si": [1.86]}, "next_atom_beyond_those_A": 2.41, "Voronoi_volume_A3": 8.8, "Bader_charge_e": -1.42}, "top_over_its_two_ends_eV": {"r²SCAN": [0.88, 0.68]}, "top_over_the_lowest_form_eV": {"r²SCAN": 0.88}}], "lowest_route_along_[-101]": {"hops_in_a_repeat": 5, "repeat_A": {"[-101]": 8.85, "[1-21]": 2.19}, "highest_hop": 3, "migration_barrier_eV": {"r²SCAN": 0.88, "PBEsol": 0.77, "RPBE": 0.75}}, "lowest_route_along_[1-21]": {"hops_in_a_repeat": 5, "repeat_A": {"[-101]": 8.85, "[1-21]": 2.19}, "highest_hop": 3, "migration_barrier_eV": {"r²SCAN": 0.88, "PBEsol": 0.77, "RPBE": 0.75}}}], "result": {"in the perfect crystal": {"carried_in_r²SCAN_by": "C as an interstitial", "activation_energy_eV": {"r²SCAN": 1.16, "PBEsol": 1.2, "RPBE": 1.06}}, "along [-101]": {"carried_in_r²SCAN_by": "C as an interstitial", "activation_energy_eV": {"r²SCAN": 0.88, "PBEsol": 0.77, "RPBE": 0.75}}, "along [1-21]": {"carried_in_r²SCAN_by": "C as an interstitial", "activation_energy_eV": {"r²SCAN": 0.88, "PBEsol": 0.77, "RPBE": 0.75}}, "segregation_energy_eV_negative_if_bound": {"r²SCAN": -0.48, "PBEsol": -0.28, "RPBE": -0.43}, "easiest_top_over_the_lowest_state_in_the_perfect_crystal_eV": {"r²SCAN": 0.41, "PBEsol": 0.49, "RPBE": 0.32}, "easiest_direction_less_the_perfect_crystal_eV": {"r²SCAN": -0.27, "PBEsol": -0.43, "RPBE": -0.31}, "agreement": "The methods agree on the sign. In r²SCAN, PBEsol and RPBE the activation energy is lower along the interface. They span 0.16 eV, or 37% of the largest.", "with_the_segregation_energy_counted": {"about": "That difference plus the segregation energy is the change in the activation energy of the flux of C, while it's dilute and in equilibrium with the perfect crystal. A strongly bound one soon fills its sites, and then gains less.", "easiest_direction_less_the_perfect_crystal_eV": {"r²SCAN": -0.75, "PBEsol": -0.71, "RPBE": -0.74}, "agreement": "The methods agree on the sign. In r²SCAN, PBEsol and RPBE that flux has a lower activation energy along the interface. They span 0.04 eV, or 5% of the largest."}, "log10_rates": {"about": "The common logarithm of (kT/h) exp(−E/kT), per second, with that activation energy as E. The prefactor is assumed, and entropies and correlation are left out, so it may be off by a few powers of ten.", "at_100_C": {"easiest direction": {"r²SCAN": 1.0, "PBEsol": 2.5, "RPBE": 2.8, "spread": 1.8}, "perfect crystal": {"r²SCAN": -2.8, "PBEsol": -3.3, "RPBE": -1.4, "spread": 1.9}}, "at_400_C": {"easiest direction": {"r²SCAN": 6.6, "PBEsol": 7.4, "RPBE": 7.5, "spread": 0.9}, "perfect crystal": {"r²SCAN": 4.5, "PBEsol": 4.2, "RPBE": 5.2, "spread": 1.0}}}}, "structures": {"of": "C as an interstitial, at the interface, relaxed in r²SCAN", "cell_A": [[8.8487, 2.1895, 0.0], [-6.3205, 6.5684, 0.0], [0.0, 0.0, 24.6907]], "interface_at_z_A": 12.35, "symbols": "Cu Cu Cu Cu Cu Cu Cu Cu Cu Cu Cu Cu Cu Si Si Si Si Si Si Si Si Si C C C C C C C C C Cu Cu Cu Cu Cu Cu Cu Cu Cu Cu Cu Cu Cu Cu Cu Cu Cu Cu Cu Cu Cu Cu Cu Cu Cu Cu Cu Cu Cu Cu Cu Cu Cu Cu Cu Cu Cu Cu Cu Cu Cu Cu Cu Cu Cu Cu Cu Cu Cu Cu Cu Cu Cu Cu Cu Cu Cu Cu Cu Cu Cu Cu Cu Cu Cu Cu Cu Cu Cu Cu Cu Cu Cu Cu Cu Cu Cu Cu Si Si Si Si Si Si Si Si Si C C C C C C C C C Si Si Si Si Si Si Si Si Si C C C C C C C C C Si Si Si Si Si Si Si Si Si C C C C C C C C C C", "lowest_form_A": [[5.03, 4.46, 23.58], [3.69, 6.58, 23.55], [-6.31, 6.56, 23.5], [-1.25, 2.24, 23.5], [-2.57, 4.43, 23.49], [-3.74, 6.54, 23.5], [1.32, 2.08, 23.55], [-0.01, 4.31, 23.49], [-1.18, 6.58, 23.49], [3.9, 2.17, 23.58], [2.48, 4.3, 23.58], [1.23, 6.54, 23.5], [6.4, 2.28, 23.55], [-2.1, 2.19, 21.06], [-6.31, 6.56, 21.04], [0.85, 2.91, 21.06], [-4.21, 4.38, 21.06], [-3.35, 7.3, 21.06], [3.8, 3.65, 21.06], [-1.25, 5.11, 21.08], [5.92, 1.46, 21.06], [1.69, 5.83, 21.06], [-0.83, 3.4, 21.69], [1.28, 1.2, 21.67], [2.11, 4.13, 21.62], [-2.94, 5.59, 21.69], [4.23, 1.94, 21.62], [5.06, 4.87, 21.62], [0.01, 6.33, 21.69], [7.19, 2.69, 21.67], [2.94, 7.06, 21.67], [6.32, 3.66, 0.9], [5.05, 5.87, 0.9], [-5.04, 5.85, 0.9], [-0.01, 1.45, 0.9], [-1.28, 3.65, 0.87], [-2.5, 5.85, 0.87], [2.56, 1.46, 0.9], [1.25, 3.62, 0.9], [0.02, 5.81, 0.87], [5.1, 1.46, 0.9], [3.8, 3.65, 0.92], [2.53, 5.82, 0.9], [1.28, 8.01, 0.9], [7.59, 2.92, 2.96], [-2.52, 2.93, 2.96], [-3.78, 5.12, 2.95], [1.28, 0.73, 2.96], [-0.0, 2.92, 2.95], [-1.25, 5.11, 2.95], [-2.5, 7.3, 2.96], [2.54, 2.91, 2.97], [1.27, 5.1, 2.96], [0.02, 7.29, 2.95], [5.07, 2.92, 2.96], [3.8, 5.11, 2.96], [2.54, 7.29, 2.96], [-2.52, 4.38, 5.03], [-3.76, 6.57, 5.02], [1.27, 2.19, 5.0], [0.01, 4.37, 5.03], [-1.24, 6.56, 5.03], [3.81, 2.19, 5.02], [2.54, 4.37, 5.02], [1.27, 6.55, 5.02], [6.34, 2.18, 5.0], [5.06, 4.38, 5.02], [3.81, 6.57, 5.0], [-6.31, 6.57, 5.0], [-1.26, 2.2, 5.02], [-1.26, 3.67, 7.12], [-2.49, 5.84, 7.12], [2.54, 1.47, 7.06], [1.28, 3.64, 7.07], [0.0, 5.82, 7.12], [5.08, 1.46, 7.07], [3.81, 3.65, 7.1], [2.56, 5.83, 7.06], [1.28, 8.02, 7.04], [6.32, 3.64, 7.06], [5.06, 5.84, 7.07], [-5.04, 5.84, 7.04], [0.01, 1.46, 7.04], [0.02, 2.88, 9.1], [-1.25, 5.11, 9.38], [-2.53, 7.34, 9.1], [2.53, 2.93, 9.18], [1.33, 5.1, 9.1], [0.05, 7.32, 9.1], [5.07, 2.9, 9.18], [3.83, 5.11, 9.18], [2.54, 7.3, 9.09], [7.6, 2.92, 9.09], [-2.54, 2.88, 9.1], [-3.81, 5.12, 9.1], [1.28, 0.73, 9.09], [1.3, 2.07, 11.24], [0.31, 4.18, 11.17], [-1.23, 6.92, 11.17], [3.73, 2.26, 11.34], [2.64, 4.41, 11.34], [1.25, 6.52, 11.18], [6.43, 2.26, 11.24], [5.05, 4.28, 11.34], [3.7, 6.61, 11.24], [-6.3, 6.57, 11.11], [-1.27, 2.24, 11.18], [-2.83, 4.22, 11.16], [-3.72, 6.57, 11.18], [2.94, 0.74, 13.45], [-1.25, 5.11, 13.49], [-0.42, 8.0, 13.46], [0.83, 2.94, 13.46], [1.72, 5.84, 13.45], [-6.31, 6.57, 13.45], [3.8, 3.65, 13.46], [-4.18, 4.38, 13.46], [6.75, 4.35, 13.45], [4.22, 1.94, 14.11], [0.02, 6.31, 14.12], [7.17, 2.65, 14.11], [2.12, 4.14, 14.11], [2.98, 7.06, 14.11], [1.26, 1.23, 14.11], [5.07, 4.86, 14.11], [-2.94, 5.61, 14.12], [-0.85, 3.4, 14.12], [-2.94, 5.6, 16.01], [-0.84, 3.4, 16.01], [0.02, 6.32, 16.01], [1.27, 1.22, 16.0], [2.12, 4.14, 16.01], [2.97, 7.05, 16.0], [4.22, 1.94, 16.01], [5.07, 4.86, 16.01], [7.17, 2.66, 16.0], [-1.67, 6.81, 16.64], [0.43, 4.61, 16.64], [1.28, 7.54, 16.63], [2.54, 2.43, 16.63], [3.38, 5.35, 16.63], [-4.63, 6.09, 16.63], [5.49, 3.16, 16.63], [-2.52, 3.9, 16.64], [-0.42, 1.7, 16.63], [-2.52, 3.89, 18.54], [-0.41, 1.7, 18.52], [0.43, 4.61, 18.54], [-4.63, 6.08, 18.52], [2.54, 2.43, 18.53], [3.38, 5.35, 18.53], [-1.67, 6.81, 18.54], [5.49, 3.16, 18.53], [1.27, 7.54, 18.52], [-1.25, 5.11, 19.17], [0.85, 2.91, 19.16], [1.69, 5.84, 19.15], [-3.36, 7.29, 19.15], [3.8, 3.65, 19.15], [-4.21, 4.38, 19.16], [-0.4, 8.03, 19.16], [-2.09, 2.19, 19.15], [-6.31, 6.56, 19.15], [-1.25, 5.11, 11.64]], "top_of_the_easiest_route_A": [[5.03, 4.46, 23.58], [3.69, 6.58, 23.55], [-6.31, 6.56, 23.5], [-1.25, 2.24, 23.5], [-2.57, 4.43, 23.49], [-3.74, 6.54, 23.5], [1.32, 2.08, 23.55], [-0.01, 4.31, 23.49], [-1.18, 6.58, 23.49], [3.9, 2.17, 23.58], [2.48, 4.3, 23.58], [1.23, 6.54, 23.5], [6.4, 2.28, 23.55], [-2.1, 2.19, 21.06], [-6.31, 6.56, 21.04], [0.85, 2.91, 21.06], [-4.21, 4.38, 21.06], [-3.35, 7.3, 21.06], [3.8, 3.65, 21.06], [-1.25, 5.11, 21.08], [5.92, 1.46, 21.06], [1.69, 5.83, 21.06], [-0.83, 3.4, 21.69], [1.28, 1.2, 21.67], [2.11, 4.13, 21.62], [-2.94, 5.59, 21.69], [4.23, 1.94, 21.62], [5.06, 4.87, 21.62], [0.01, 6.33, 21.69], [7.19, 2.69, 21.67], [2.94, 7.06, 21.67], [6.23, 3.65, 0.9], [4.96, 5.86, 0.89], [-5.13, 5.84, 0.89], [-0.1, 1.44, 0.88], [-1.37, 3.64, 0.87], [-2.59, 5.84, 0.87], [2.47, 1.44, 0.91], [1.17, 3.6, 0.89], [-0.07, 5.8, 0.87], [5.01, 1.44, 0.9], [3.72, 3.64, 0.91], [2.44, 5.81, 0.9], [1.2, 8.0, 0.89], [7.42, 2.89, 2.94], [-2.7, 2.9, 2.94], [-3.95, 5.1, 2.94], [1.1, 0.71, 2.95], [-0.16, 2.89, 2.94], [-1.42, 5.08, 2.93], [-2.67, 7.27, 2.96], [2.37, 2.89, 2.96], [1.11, 5.07, 2.94], [-0.15, 7.26, 2.94], [4.9, 2.89, 2.96], [3.63, 5.09, 2.96], [2.37, 7.27, 2.95], [-2.78, 4.35, 4.99], [-4.03, 6.54, 5.0], [1.03, 2.15, 5.0], [-0.24, 4.33, 5.0], [-1.5, 6.52, 5.01], [3.56, 2.15, 5.02], [2.29, 4.33, 5.01], [1.03, 6.5, 4.99], [6.08, 2.14, 4.99], [4.81, 4.34, 5.0], [3.55, 6.54, 5.0], [-6.57, 6.53, 4.98], [-1.51, 2.15, 4.97], [-1.6, 3.6, 7.03], [-2.86, 5.8, 7.06], [2.22, 1.42, 7.08], [0.96, 3.59, 7.07], [-0.31, 5.75, 7.07], [4.75, 1.39, 7.08], [3.48, 3.6, 7.09], [2.21, 5.77, 7.07], [0.94, 7.93, 7.01], [6.0, 3.59, 7.02], [4.72, 5.8, 7.05], [-5.4, 5.81, 7.04], [-0.33, 1.41, 7.01], [-0.38, 2.87, 9.03], [-1.7, 5.04, 9.11], [-2.92, 7.25, 9.14], [2.17, 2.88, 9.17], [0.86, 5.01, 9.19], [-0.4, 7.16, 9.12], [4.69, 2.84, 9.12], [3.39, 5.06, 9.16], [2.12, 7.2, 9.11], [7.2, 2.76, 8.98], [-2.96, 2.86, 9.04], [-4.26, 5.1, 9.09], [0.86, 0.72, 9.1], [0.77, 2.2, 11.2], [-0.56, 4.31, 11.22], [-1.76, 6.52, 11.22], [3.33, 2.12, 11.28], [2.04, 4.3, 11.4], [0.78, 6.46, 11.27], [5.9, 2.02, 11.13], [4.56, 4.22, 11.21], [3.23, 6.49, 11.32], [-6.72, 6.48, 11.11], [-1.71, 1.94, 10.87], [-3.27, 4.33, 11.11], [-4.27, 6.58, 11.22], [3.05, 0.71, 13.42], [-1.16, 5.04, 13.5], [-0.33, 8.03, 13.42], [0.94, 2.92, 13.5], [1.79, 5.84, 13.46], [-6.21, 6.58, 13.41], [3.89, 3.64, 13.47], [-4.09, 4.35, 13.46], [6.84, 4.48, 13.61], [4.31, 1.93, 14.11], [0.09, 6.32, 14.09], [7.25, 2.71, 14.06], [2.21, 4.14, 14.12], [3.05, 7.06, 14.09], [1.37, 1.21, 14.11], [5.12, 4.86, 14.18], [-2.84, 5.58, 14.1], [-0.69, 3.41, 14.27], [-2.87, 5.59, 16.01], [-0.75, 3.41, 16.1], [0.07, 6.32, 16.0], [1.34, 1.21, 16.01], [2.18, 4.14, 16.03], [3.03, 7.05, 16.0], [4.28, 1.94, 16.0], [5.11, 4.86, 16.05], [7.23, 2.68, 15.99], [-1.62, 6.81, 16.63], [0.5, 4.64, 16.68], [1.33, 7.55, 16.61], [2.59, 2.43, 16.63], [3.43, 5.36, 16.65], [-4.56, 6.08, 16.62], [5.54, 3.15, 16.64], [-2.46, 3.89, 16.66], [-0.35, 1.69, 16.65], [-2.49, 3.89, 18.55], [-0.38, 1.69, 18.54], [0.47, 4.63, 18.56], [-4.59, 6.08, 18.52], [2.57, 2.43, 18.53], [3.41, 5.35, 18.54], [-1.64, 6.81, 18.54], [5.52, 3.16, 18.53], [1.31, 7.54, 18.52], [-1.23, 5.11, 19.18], [0.88, 2.91, 19.16], [1.72, 5.85, 19.16], [-3.33, 7.29, 19.15], [3.83, 3.65, 19.15], [-4.18, 4.38, 19.16], [-0.38, 8.03, 19.15], [-2.06, 2.19, 19.16], [-6.28, 6.56, 19.15], [-2.03, 3.32, 12.05]]}, "notes_on_the_results": {"doubts": ["For C as an interstitial, at the interface: at its highest point in either direction the two sides have sheared by 0.5 Å, which one defect couldn't do to a wide interface, so that barrier may depend on the cell's width."]}, "run_times": ["search for forms and paths on the learned potential PET-MAD, 10 runs (108 to 164 atoms): 2 to 389 s each on 8 vCPUs (AMD EPYC, Intel Xeon).", "search for forms and paths on the learned potential PET-MAD (164 atoms): 3,886 s on 16 vCPUs (AMD EPYC).", "r²SCAN relaxations of forms, paths and saddles in the DFT code, 13 runs (108 to 164 atoms): 204 to 2,272 s each on 8 vCPUs (AMD EPYC, Intel Xeon).", "r²SCAN single point, with a search for lower electronic states, in the DFT code, 12 runs (108 to 164 atoms): 36 to 48 s each on one H100.", "PBEsol stresses of the perfect crystal, for its lattice, in the DFT code (1 atoms): 4 s on 16 vCPUs (AMD EPYC).", "PBEsol single point, with a search for lower electronic states, in the DFT code, 5 runs (163 to 164 atoms): 23 to 32 s each on one H100.", "RPBE stresses of the perfect crystal, for its lattice, in the DFT code (1 atoms): 5 s on 16 vCPUs (AMD EPYC).", "RPBE single point, with a search for lower electronic states, in the DFT code, 5 runs (163 to 164 atoms): 24 to 28 s each on one H100.", "r²SCAN single point, with a search for lower electronic states, in the DFT code (163 atoms): 45 s on one H200.", "PBEsol single point, with a search for lower electronic states, in the DFT code (163 atoms): 28 s on one H200.", "RPBE single point, with a search for lower electronic states, in the DFT code (163 atoms): 33 s on one H200.", "PBEsol single point, with a search for lower electronic states, in the DFT code, 4 runs (108 to 109 atoms): 364 to 705 s each on 8 vCPUs (AMD EPYC, AMD EPYC 9755, Intel Xeon).", "RPBE single point, with a search for lower electronic states, in the DFT code, 4 runs (108 to 109 atoms): 389 to 786 s each on 8 vCPUs (AMD EPYC, AMD EPYC 9755).", "r²SCAN single point, with a search for lower electronic states, in the DFT code (108 atoms): 371 s on 16 vCPUs (AMD EPYC)."]}